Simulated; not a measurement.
{"formula": "RbBeCmF6", "space_group": "P2_1/m", "property": "magnetic ground state among collinear orders", "method": {"name": "r²SCAN", "program": "dft", "known_error": "On compounds of Ce, Yb and the actinides in our tests, it told rightly whether a magnet has a net moment or is an antiferromagnet in 29 of 41, and gave moments to 30 of 43 that have no magnetic order."}, "notes": ["The moments are spins alone, and a site's is that within a sphere whose radius is about 0.4 of its atom's shortest bond.", "The values with spin–orbit coupling rest on a further run, with no atom moved and the spins started along c. All the others leave it out.", "Nearly all the compounds of Cm from which the hull is built are copies of like elements' compounds, so a missing competing phase is likelier than usual.", "The gap of a halide in r²SCAN is typically 25 to 35% too narrow, by our tests.", "With spin–orbit coupling a gap in r²SCAN is usually too narrow, so it needn't be nearer the real one than the gap without."], "caution": "Some of these results are doubtful; see the notes after them.", "structure": {"cell": {"a": 6.478, "b": 6.042, "c": 7.32, "beta": 113.1}, "sites": [["Rb", "2e", 0.0813, 0.25, 0.2196], ["Be", "2e", 0.7658, 0.25, 0.5322], ["Cm", "2e", 0.3876, 0.25, 0.8179], ["F", "2e", 0.5586, 0.25, 0.585], ["F", "2e", 0.983, 0.25, 0.7259], ["F", "4f", 0.2337, 0.5431, 0.5932], ["F", "4f", 0.3144, 0.5025, 0.0312]], "relaxed_in": "r²SCAN", "starting_structure": "a guess, made by putting other elements into another crystal's structure, with its cell estimated from like compounds, by learned potentials and a fit to DFT's volumes"}, "values": {"magnetic_order": "antiferromagnetic", "kind_of_order_is_decided_in_this_method": true, "net_moment_μB_per_formula_unit": 0.0, "site_moments_μB": {"Cm": [6.46, -6.46]}, "with_spin_orbit": {"sizes_of_spin_moments_μB": {"Cm": 6.28}}, "without_it_on_the_same_k_points": {"sizes_of_spin_moments_μB": {"Cm": 6.46}}, "list_of_orders": [{"order": "spins opposed in all of the Cm–Cm pairs at 3.91 Å, none at 6.14 Å, none at 6.18 Å and none at 6.48 Å", "energy_meV_per_magnetic_atom": -1.0}, {"order": "spins opposed in all of the Cm–Cm pairs at 3.91 Å, none at 6.14 Å, all at 6.18 Å and all at 6.48 Å", "energy_meV_per_magnetic_atom": -0.9}, {"order": "the ground state's order (spins opposed in all of the Cm–Cm pairs at 3.91 Å, all at 6.14 Å, all at 6.18 Å and none at 6.48 Å)", "energy_meV_per_magnetic_atom": -0.9}, {"order": "spins opposed in all of the Cm–Cm pairs at 3.91 Å, all at 6.14 Å, none at 6.18 Å and all at 6.48 Å", "energy_meV_per_magnetic_atom": -0.8}, {"order": "parallel spins", "energy_meV_per_magnetic_atom": 0}]}, "ground_state": {"method": "r²SCAN", "program": "dft", "energy_above_hull_meV_per_atom": 0}, "notes_on_the_results": {"notes": ["By their coarse meshes of k-points, the list's energies can be several meV off.", "Spins are opposed in all of the Cm–Cm pairs at 3.91 Å. The spins form alternating (010) layers, 3.0 Å apart.", "This is the lowest state found from 12 collinear starts. The list's distances and energies, per Cm, are from rougher runs with fewer k-points, on the structure relaxed from parallel spins. With the full k-points, and relaxed only where that promised a gain, this state lies 0.9 meV per Cm below parallel spins. Relaxing this order promised next to no gain, so its structure is the one to which the parallel start relaxed. The order that is lowest in the list has no final run to set against this one, so the pattern of the opposed spins is in doubt. The list leaves out further states, from −0.5 up."]}}